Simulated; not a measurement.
{"series": "Single impacts of Xe at 50 eV on monoclinic HfO₂(-111), along the normal, aimed at a point 0.1 Å from the highest atom of the first element in the host's formula", "what_changes": "the surface's ending or coverage, and with it the atoms at the aim", "about": "These values are gathered from the members' own records, and the series may have further members that aren't given here. A pair of members is compared in the methods that have both. The methods disagree on it if two put it in opposite orders, each by more than any stated margin, and it's otherwise too close to tell if one is within that margin. Signs are counted likewise. A percentage is null where the mean size is within the margin. Agreement between methods doesn't show that they're right.", "quantities": [{"quantity": "the share of its energy that the projectile takes away, in %", "methods_and_checks": ["Each value is from one trajectory of a neutral atom into a slab at rest, by Born–Oppenheimer dynamics in VASP in the functional that is named. It hasn't been checked against measurements. The periodic cells are small, which can change what leaves and the damage. Such cells were tested against much larger ones with Ar, on a learned potential. Where either cell lost an atom off its top, both lost as many in about 70%. The counts of broken bonds differed by 28% of their mean. Bonds are judged by distance."], "members": [{"member": "bare monoclinic HfO₂(-111)", "note": "In r²SCAN: The Xe is reflected, and keeps 3.30 eV (6.6% of its energy). Nothing else leaves within 484 fs. No bond is left broken or new.", "r²SCAN": 6.6}, {"member": "fluorinated monoclinic HfO₂(-111), with 18.3 F per nm²", "note": "In r²SCAN: The Xe is reflected, and keeps 1.79 eV (3.6% of its energy). Nothing else leaves within 550 fs. Once relaxed, atoms of the slab that have moved by over 1 Å: 1 Hf, 1 O and 8 F (the deepest began 1.7 Å beneath the host's top), of which 2 took a like atom's place. The furthest move is 2.92 Å. Bonds between its remaining atoms that are broken: 9 Hf–F and 4 Hf–O. New ones: 6 Hf–F and 1 Hf–O (2.11 to 2.57 Å). Its own record lists a doubt.", "r²SCAN": 3.6}]}, {"quantity": "the projectile's greatest depth beneath the top layer of Hf atoms, in Å", "methods_and_checks": ["Each value is from one trajectory of a neutral atom into a slab at rest, by Born–Oppenheimer dynamics in VASP in the functional that is named. It hasn't been checked against measurements. That layer's height is the one above which the slab at rest has about one such atom per 30 Å²."], "members": [{"member": "bare monoclinic HfO₂(-111)", "note": "Its highest Hf, which is bonded to 6 O, lies 0.3 Å above that layer, and its highest atom of any kind 1.2 Å.", "r²SCAN": -1.74}, {"member": "fluorinated monoclinic HfO₂(-111), with 18.3 F per nm²", "note": "Its highest Hf, which is bonded to 3 O and 5 F, lies 0.3 Å above that layer, and its highest atom of any kind 2.1 Å. Its own record lists a doubt.", "r²SCAN": -1.72}]}, {"quantity": "the greatest kinetic energy of any of the slab's atoms, in eV", "methods_and_checks": ["Each value is from one trajectory of a neutral atom into a slab at rest, by Born–Oppenheimer dynamics in VASP in the functional that is named. It hasn't been checked against measurements."], "members": [{"member": "bare monoclinic HfO₂(-111)", "r²SCAN": 35.48}, {"member": "fluorinated monoclinic HfO₂(-111), with 18.3 F per nm²", "note": "Its own record lists a doubt.", "r²SCAN": 18.41}]}, {"quantity": "the potential energy at the step with the greatest force on the projectile, in eV", "methods_and_checks": ["Single points in VASP on structures from one r²SCAN trajectory for each member, counted from the slab at rest and the projectile far away. All the methods share those structures, and what an impact leaves is partly chance, so their agreement doesn't make a jump between members a trend. No such energy has been checked against a measurement."], "members": [{"member": "bare monoclinic HfO₂(-111)", "r²SCAN": 31.43, "r²SCAN+rVV10": 31.14, "PBEsol": 30.1, "RPBE": 32.19, "HSE06": 31.15}, {"member": "fluorinated monoclinic HfO₂(-111), with 18.3 F per nm²", "note": "Its own record lists a doubt.", "r²SCAN": 19.37, "r²SCAN+rVV10": 18.98, "PBEsol": 18.17, "RPBE": 20.36}], "agreement": {"margin": 0.2, "all methods": {"on_each_member's_sign": {"agree": 2, "disagree": 0}, "on_each_pair's_order": {"agree": 1, "disagree": 0}}, "r²SCAN+rVV10 against r²SCAN": {"on_each_member's_sign": {"agree": 2, "disagree": 0}, "on_each_pair's_order": {"agree": 1, "disagree": 0}, "mean_difference": -0.34, "mean_absolute_difference_as_percent_of_the_mean_size": 1.3, "mean_absolute_difference_in_changes_between_members_as_percent_of_their_mean_size": 0.8}, "PBEsol against r²SCAN": {"on_each_member's_sign": {"agree": 2, "disagree": 0}, "on_each_pair's_order": {"agree": 1, "disagree": 0}, "mean_difference": -1.26, "mean_absolute_difference_as_percent_of_the_mean_size": 5.0, "mean_absolute_difference_in_changes_between_members_as_percent_of_their_mean_size": 1.1}, "RPBE against r²SCAN": {"on_each_member's_sign": {"agree": 2, "disagree": 0}, "on_each_pair's_order": {"agree": 1, "disagree": 0}, "mean_difference": 0.875, "mean_absolute_difference_as_percent_of_the_mean_size": 3.4, "mean_absolute_difference_in_changes_between_members_as_percent_of_their_mean_size": 1.9}}}]}